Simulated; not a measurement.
{"material": "amorphous Si₇₄La₂₆ oxide", "family": "silicate, aluminate and oxynitride glasses", "design": {"Al": 0, "Mg": 0, "Sr": 0, "La": 26, "Y": 0, "Sc": 0, "Ta": 0, "Ti": 0, "nitrogen": 0}, "nominal_atomic_percent": {"Si": 25.78, "La": 9.06, "O": 65.16}, "method": "One small cell of this glass, which a learned potential quenched from the melt. r²SCAN in the DFT code relaxed the atoms without spin, in a cell whose volume the potential had set, and HSE06 was run on the result. A gap lies between a cell's highest filled and lowest empty levels at Γ, so tail and defect states count. The formation energy is from the elements' crystals and O₂ and N₂ molecules, with no correction. The quench is many orders of magnitude faster than any real melt's, and the glass has no hydrogen or pores, so a deposited film may be denser or lighter. This composition may crystallise or unmix when it is really melted.", "check_against_measurements": "None of these values has been checked against measurements.", "atoms_in_the_cell": {"La": 6, "O": 51, "Si": 21}, "shows_crystalline_order": false, "formation_energy_ev_per_atom": -3.112, "r2scan_gap_ev": 4.902, "hse06_gap_ev": 6.166, "relaxation": {"converged": true, "steps": 11, "energy_change_ev": -0.143, "largest_force_left_ev_per_angstrom": 0.02}, "structure_from_the_learned_potential": {"cubic_cell_side_angstrom": 10.534, "positions_angstrom": {"La": [[2.494, 6.109, 6.95], [9.712, 8.835, 4.854], [5.284, 8.759, 6.69], [8.487, 0.762, 7.683], [4.201, 2.66, 7.684], [2.586, 0.436, 4.865]], "O": [[6.43, 5.071, 5.32], [7.536, 9.593, 1.053], [3.051, 9.687, 2.522], [3.182, 8.248, 7.501], [7.394, 7.225, 6.603], [8.071, 4.85, 7.425], [0.485, 4.62, 6.1], [10.462, 2.788, 1.702], [1.577, 9.338, 9.135], [6.298, 1.144, 6.803], [3.796, 5.084, 8.783], [1.679, 3.423, 7.854], [6.969, 9.003, 8.394], [4.481, 6.879, 5.482], [7.473, 7.022, 1.226], [4.332, 2.016, 5.313], [3.899, 4.519, 6.094], [0.729, 9.832, 3.466], [1.185, 8.499, 1.064], [3.295, 0.31, 7.485], [8.86, 4.844, 1.905], [1.89, 4.25, 10.382], [3.663, 8.683, 0.191], [4.522, 2.927, 1.692], [6.742, 1.728, 4.213], [0.8, 6.934, 5.124], [4.46, 4.946, 3.521], [7.865, 8.411, 3.469], [9.234, 9.061, 7.208], [0.522, 2.161, 9.753], [7.786, 4.988, 10.074], [9.86, 2.444, 7.215], [2.143, 6.759, 9.826], [8.899, 6.953, 8.761], [5.106, 2.242, 9.698], [1.399, 2.208, 5.451], [9.21, 0.867, 0.212], [10.211, 4.685, 9.049], [1.258, 9.708, 6.392], [4.718, 0.387, 1.04], [8.847, 0.597, 5.315], [6.884, 1.715, 1.066], [3.867, 5.457, 1.005], [9.022, 2.992, 3.908], [8.673, 0.709, 2.723], [1.199, 0.572, 1.2], [8.942, 5.841, 5.05], [6.307, 4.745, 1.701], [5.132, 10.17, 4.911], [0.312, 4.793, 3.478], [5.469, 8.553, 2.135]], "Si": [[4.825, 5.347, 5.051], [7.989, 0.573, 1.269], [4.758, 4.51, 2.001], [7.695, 5.681, 6.075], [8.744, 5.333, 8.841], [8.156, 8.077, 7.861], [0.089, 1.586, 0.649], [7.607, 5.435, 1.104], [2.251, 9.603, 7.654], [0.636, 3.038, 6.551], [0.019, 5.566, 4.865], [3.039, 5.393, 10.155], [4.313, 9.446, 1.478], [8.348, 1.516, 4.098], [0.889, 3.644, 9.296], [9.776, 3.826, 2.728], [5.674, 1.137, 5.283], [7.112, 8.368, 2.065], [2.138, 8.319, 10.28], [5.286, 1.86, 0.699], [1.457, 9.756, 2.057]]}}, "structure_relaxed_by_dft": {"cubic_cell_side_angstrom": 10.534, "positions_angstrom": {"La": [[2.488, 6.216, 6.909], [9.741, 8.87, 4.851], [5.353, 8.807, 6.555], [8.388, 0.735, 7.694], [4.124, 2.68, 7.684], [2.558, 0.53, 4.826]], "O": [[6.34, 5.036, 5.396], [7.539, 9.589, 1.089], [3.099, 9.632, 2.515], [3.308, 8.329, 7.481], [7.394, 7.219, 6.596], [8.032, 4.848, 7.442], [0.375, 4.627, 6.182], [0.0, 2.705, 1.83], [1.603, 9.329, 9.054], [6.252, 1.015, 6.758], [3.806, 5.037, 8.738], [1.617, 3.416, 7.899], [6.983, 9.037, 8.356], [4.439, 6.881, 5.432], [7.609, 7.027, 1.287], [4.328, 2.111, 5.34], [3.766, 4.553, 6.047], [0.744, 9.809, 3.412], [1.242, 8.494, 1.002], [3.204, 0.413, 7.397], [8.91, 4.745, 1.833], [1.878, 4.324, 10.381], [3.705, 8.785, 0.13], [4.619, 2.928, 1.661], [6.715, 1.745, 4.215], [0.711, 6.907, 5.14], [4.432, 4.922, 3.502], [7.812, 8.437, 3.539], [9.241, 9.063, 7.187], [0.542, 2.193, 9.844], [7.707, 5.024, 10.076], [9.788, 2.445, 7.306], [2.264, 6.802, 9.761], [8.886, 6.954, 8.749], [5.123, 2.169, 9.673], [1.296, 2.232, 5.498], [9.313, 0.78, 0.309], [10.138, 4.669, 9.125], [1.314, 9.613, 6.294], [4.839, 0.384, 1.144], [8.833, 0.614, 5.354], [6.983, 1.73, 0.976], [3.93, 5.436, 0.95], [8.981, 2.99, 3.935], [8.653, 0.688, 2.785], [1.33, 0.56, 1.201], [8.857, 5.777, 5.026], [6.347, 4.807, 1.781], [5.005, 10.246, 4.823], [0.287, 4.766, 3.534], [5.486, 8.465, 2.1]], "Si": [[4.754, 5.337, 5.037], [8.037, 0.554, 1.305], [4.792, 4.51, 1.986], [7.639, 5.666, 6.085], [8.697, 5.342, 8.853], [8.156, 8.084, 7.846], [0.16, 1.548, 0.723], [7.644, 5.434, 1.121], [2.29, 9.623, 7.579], [0.552, 3.046, 6.619], [10.473, 5.533, 4.913], [3.081, 5.394, 10.112], [4.364, 9.434, 1.473], [8.312, 1.517, 4.134], [0.856, 3.671, 9.336], [9.787, 3.783, 2.768], [5.615, 1.165, 5.252], [7.134, 8.359, 2.103], [2.202, 8.359, 10.218], [5.363, 1.841, 0.673], [1.523, 9.71, 2.039]]}}, "run_times": ["a learned potential's quench at 7 K/ps in LAMMPS, 4 melts to a run, 4 runs (399 atoms): 2,547 to 3,945 s each on 4 vCPUs (AMD EPYC, Intel Xeon).", "a learned potential's quench of 6 small cells in LAMMPS (83 atoms): 180 s on 4 vCPUs (AMD EPYC).", "r²SCAN relaxation, 6 runs (78 to 83 atoms): 51 to 216 s each on 16 vCPUs (Intel Xeon).", "r²SCAN single point, 6 runs (78 to 83 atoms): 8 to 17 s each on 16 vCPUs (Intel Xeon).", "HSE06 single point, 6 runs (78 to 83 atoms): 18 to 41 s each on 16 vCPUs (Intel Xeon)."]}